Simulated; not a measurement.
{"series": "Adsorption of compounds of Ru on diamond(100)-(2×1), with one H on each dimer atom", "what_changes": "the ligands", "about": "These values are gathered from the members' own records, and the series may have further members that aren't given here. A pair of members is compared in the methods that have both. The methods disagree on it if two put it in opposite orders, each by more than any stated margin, and it's otherwise too close to tell if one is within that margin. Signs are counted likewise. A percentage is null where the mean size is within the margin. Agreement between methods doesn't show that they're right.", "quantities": [{"quantity": "adsorption energy, in eV", "methods_and_checks": ["Plane-wave PAW DFT, with one adsorbate in a periodic slab's cell. A learned potential proposed the poses, r²SCAN+rVV10 relaxed the best, and the other functionals took its lowest structure, which they relaxed again on metals and left as it was elsewhere, so another form may be lower in them. Each value is for the lowest structure found in which the adsorbate stays whole, counted from the clean slab and the free adsorbate, and is negative for binding. A member that reacted in every start, or in effect in its lowest structure, is missing. Reactions weren't searched for and no barrier was calculated, so a member with no remark on a lower product may be only metastable too. Members can also differ in their cell, as each one's coverage shows, and unlike surfaces in their slab's thickness and in how fully they're ended."], "members": [{"member": "RuO4", "note": "1.0 per nm²; no bond to the surface; its class is unchecked against measurements; its own record has a doubt", "r²SCAN+rVV10": -0.45, "rev-vdW-DF2": -0.36, "RPBE-D3": -0.46, "HSE06-D3": -0.35}, {"member": "RuCp2", "note": "1.0 per nm²; no bond to the surface; its class is unchecked against measurements", "r²SCAN+rVV10": -0.48, "rev-vdW-DF2": -0.39, "RPBE-D3": -0.46, "HSE06-D3": -0.5, "ωB97M-V": -0.58}, {"member": "Ru(chd)(CO)3", "note": "1.0 per nm²; no bond to the surface; its class is unchecked against measurements", "r²SCAN+rVV10": -0.55, "rev-vdW-DF2": -0.44, "RPBE-D3": -0.5, "HSE06-D3": -0.56, "ωB97M-V": -0.64}, {"member": "RuCpEt(CO)2", "note": "1.0 per nm²; no bond to the surface; its class is unchecked against measurements", "r²SCAN+rVV10": -0.6, "rev-vdW-DF2": -0.5, "RPBE-D3": -0.57, "HSE06-D3": -0.62, "ωB97M-V": -0.73}, {"member": "Ru(dmbd)(CO)3", "note": "1.0 per nm²; no bond to the surface; its class is unchecked against measurements", "r²SCAN+rVV10": -0.56, "rev-vdW-DF2": -0.47, "RPBE-D3": -0.52, "HSE06-D3": -0.58, "ωB97M-V": -0.65}, {"member": "Ru(C6H6)(chd)", "note": "1.0 per nm²; no bond to the surface; its class is unchecked against measurements", "r²SCAN+rVV10": -0.57, "rev-vdW-DF2": -0.48, "RPBE-D3": -0.55, "HSE06-D3": -0.6, "ωB97M-V": -0.7}, {"member": "Ru(EtCp)2", "note": "1.0 per nm²; no bond to the surface; its class is unchecked against measurements", "r²SCAN+rVV10": -0.79, "rev-vdW-DF2": -0.67, "RPBE-D3": -0.72, "HSE06-D3": -0.81, "ωB97M-V": -0.95}, {"member": "Ru(EtCp)(dmpd)", "note": "1.0 per nm²; no bond to the surface; without the slab its periodic images attract it by 0.09 eV in r²SCAN+rVV10; its class is unchecked against measurements", "r²SCAN+rVV10": -0.75, "rev-vdW-DF2": -0.65, "RPBE-D3": -0.7, "HSE06-D3": -0.77, "ωB97M-V": -0.91}], "agreement": {"margin": 0.05, "all methods": {"on_each_member's_sign": {"agree": 8, "disagree": 0}, "on_each_pair's_order": {"agree": 18, "disagree": 0, "too_close_to_tell": 10}}, "rev-vdW-DF2 against r²SCAN+rVV10": {"on_each_member's_sign": {"agree": 8, "disagree": 0}, "on_each_pair's_order": {"agree": 19, "disagree": 0, "too_close_to_tell": 9}, "mean_difference": 0.0988, "mean_absolute_difference_as_percent_of_the_mean_size": 16.6, "mean_absolute_difference_in_changes_between_members_as_percent_of_their_mean_size": 9.0}, "RPBE-D3 against r²SCAN+rVV10": {"on_each_member's_sign": {"agree": 8, "disagree": 0}, "on_each_pair's_order": {"agree": 18, "disagree": 0, "too_close_to_tell": 10}, "mean_difference": 0.0338, "mean_absolute_difference_as_percent_of_the_mean_size": 6.1, "mean_absolute_difference_in_changes_between_members_as_percent_of_their_mean_size": 20.8}, "HSE06-D3 against r²SCAN+rVV10": {"on_each_member's_sign": {"agree": 8, "disagree": 0}, "on_each_pair's_order": {"agree": 20, "disagree": 0, "too_close_to_tell": 8}, "mean_difference": -0.005, "mean_absolute_difference_as_percent_of_the_mean_size": 5.1, "mean_absolute_difference_in_changes_between_members_as_percent_of_their_mean_size": 24.7}, "ωB97M-V against r²SCAN+rVV10": {"on_each_member's_sign": {"agree": 7, "disagree": 0}, "on_each_pair's_order": {"agree": 14, "disagree": 0, "too_close_to_tell": 7}, "mean_difference": -0.123, "mean_absolute_difference_as_percent_of_the_mean_size": 20.0, "mean_absolute_difference_in_changes_between_members_as_percent_of_their_mean_size": 27.7}}}]}